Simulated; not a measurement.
{"series": "Ordered monolayers: R–PO(OH)₂ → RPO₃H* + ½ H₂; bare RuAl(110); 2.66 molecules per nm²", "what_changes": "the tail", "about": "These values are gathered from the members' own records, and the series may have further members that aren't given here. A pair of members is compared in the methods that have both. The methods disagree on it if two put it in opposite orders, each by more than any stated margin, and it's otherwise too close to tell if one is within that margin. Signs are counted likewise. A percentage is null where the mean size is within the margin. Agreement between methods doesn't show that they're right.", "quantities": [{"quantity": "the energy of the equation, per molecule, in eV", "methods_and_checks": ["Plane-wave PAW DFT in VASP 6.6.1, at 0 K with no vibrations. rev-vdW-DF2 relaxed the structures, and r²SCAN+rVV10, optB88-vdW and BEEF-vdW are single points on those. These calculations missed our marks against measured monolayers, as their changes of work function are off by 69 to 87%, mostly too negative, and their energies are unchecked. A second, harder search of 55 random layers found a packing over 0.1 eV lower for 3 of them, by up to 0.3 eV (16%). It moved their changes of work function, which depend strongly on the packing, by about 0.14 eV (12%) on average, and by up to 1.6 eV."], "members": [{"member": "R = 1H,1H,2H,2H-perfluorohexyl", "rev-vdW-DF2": -2.21, "r²SCAN+rVV10": -2.29, "optB88-vdW": -2.63, "BEEF-vdW": -2.0}, {"member": "R = pentafluorophenyl", "note": "A ring has leant over, and binds the metal through its own carbons, so its values are unlike an upright layer's, which in BEEF-vdW is often the lower.", "rev-vdW-DF2": -2.24, "r²SCAN+rVV10": -2.45, "optB88-vdW": -2.37, "BEEF-vdW": -1.31}, {"member": "R = 1H,1H,2H,2H-perfluorodecyl", "rev-vdW-DF2": -2.38, "r²SCAN+rVV10": -2.55, "optB88-vdW": -3.02, "BEEF-vdW": -2.26}], "agreement": {"margin": 0.1, "all methods": {"on_each_member's_sign": {"agree": 3, "disagree": 0}, "on_each_pair's_order": {"agree": 1, "disagree": 1, "too_close_to_tell": 1}}, "r²SCAN+rVV10 against rev-vdW-DF2": {"on_each_member's_sign": {"agree": 3, "disagree": 0}, "on_each_pair's_order": {"agree": 1, "disagree": 0, "too_close_to_tell": 2}, "mean_difference": -0.153, "mean_absolute_difference_as_percent_of_the_mean_size": 6.7, "mean_absolute_difference_in_changes_between_members_as_percent_of_their_mean_size": 76.5}, "optB88-vdW against rev-vdW-DF2": {"on_each_member's_sign": {"agree": 3, "disagree": 0}, "on_each_pair's_order": {"agree": 2, "disagree": 0, "too_close_to_tell": 1}, "mean_difference": -0.397, "mean_absolute_difference_as_percent_of_the_mean_size": 17.4, "mean_absolute_difference_in_changes_between_members_as_percent_of_their_mean_size": 300.0}, "BEEF-vdW against rev-vdW-DF2": {"on_each_member's_sign": {"agree": 3, "disagree": 0}, "on_each_pair's_order": {"agree": 2, "disagree": 0, "too_close_to_tell": 1}, "mean_difference": 0.42, "mean_absolute_difference_as_percent_of_the_mean_size": 18.4, "mean_absolute_difference_in_changes_between_members_as_percent_of_their_mean_size": 476.5}}}, {"quantity": "the change of work function, in eV", "methods_and_checks": ["Plane-wave PAW DFT in VASP 6.6.1, at 0 K with no vibrations. rev-vdW-DF2 relaxed the structures, and r²SCAN+rVV10, optB88-vdW and BEEF-vdW are single points on those. These calculations missed our marks against measured monolayers, as their changes of work function are off by 69 to 87%, mostly too negative, and their energies are unchecked. A second, harder search of 55 random layers found a packing over 0.1 eV lower for 3 of them, by up to 0.3 eV (16%). It moved their changes of work function, which depend strongly on the packing, by about 0.14 eV (12%) on average, and by up to 1.6 eV."], "members": [{"member": "R = 1H,1H,2H,2H-perfluorohexyl", "rev-vdW-DF2": -0.04, "r²SCAN+rVV10": -0.11, "optB88-vdW": -0.02, "BEEF-vdW": 0.02}, {"member": "R = pentafluorophenyl", "note": "A ring has leant over, and binds the metal through its own carbons, so its values are unlike an upright layer's, which in BEEF-vdW is often the lower.", "rev-vdW-DF2": 0.5, "r²SCAN+rVV10": 0.48, "optB88-vdW": 0.55, "BEEF-vdW": 0.67}, {"member": "R = 1H,1H,2H,2H-perfluorodecyl", "rev-vdW-DF2": -0.71, "r²SCAN+rVV10": -0.8, "optB88-vdW": -0.7, "BEEF-vdW": -0.64}], "agreement": {"margin": 0.3, "all methods": {"on_each_member's_sign": {"agree": 2, "disagree": 0, "too_close_to_tell": 1}, "on_each_pair's_order": {"agree": 3, "disagree": 0}}, "r²SCAN+rVV10 against rev-vdW-DF2": {"on_each_member's_sign": {"agree": 2, "disagree": 0, "too_close_to_tell": 1}, "on_each_pair's_order": {"agree": 3, "disagree": 0}, "mean_difference": -0.06, "mean_absolute_difference_as_percent_of_the_mean_size": 14.4, "mean_absolute_difference_in_changes_between_members_as_percent_of_their_mean_size": 5.8}, "optB88-vdW against rev-vdW-DF2": {"on_each_member's_sign": {"agree": 2, "disagree": 0, "too_close_to_tell": 1}, "on_each_pair's_order": {"agree": 3, "disagree": 0}, "mean_difference": 0.0267, "mean_absolute_difference_as_percent_of_the_mean_size": 6.4, "mean_absolute_difference_in_changes_between_members_as_percent_of_their_mean_size": 3.3}, "BEEF-vdW against rev-vdW-DF2": {"on_each_member's_sign": {"agree": 2, "disagree": 0, "too_close_to_tell": 1}, "on_each_pair's_order": {"agree": 3, "disagree": 0}, "mean_difference": 0.1, "mean_absolute_difference_as_percent_of_the_mean_size": 24.0, "mean_absolute_difference_in_changes_between_members_as_percent_of_their_mean_size": 9.1}}}]}